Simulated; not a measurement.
{"formula": "SrInTaO5", "space_group": "C2/c", "property": "phonon spectrum", "method": {"name": "harmonic phonons by finite displacements in r²SCAN", "program": "Our DFT code for the forces and phonopy 4.13 for the interpolation, with our own scripts for the force constants and sums", "known_error": "In our tests of r²SCAN, 11 of 136 crystals with a measured structure had an imaginary mode, and in 7 crystals whose lowest mode was at 20i to 73i cm⁻¹, VASP's lay within 9 cm⁻¹ of it."}, "notes": ["The LO–TO splitting is from Born charges and ε∞ found by perturbation theory in our DFT code with r²SCAN.", "The zone's boundary is listed only where a wave doubles the cell.", "A negative frequency is an imaginary one.", "Wavevectors q are in the reciprocal axes of the conventional cell. After ≡ comes the shortest equivalent one.", "The values leave out spin–orbit coupling.", "The remaining notes are on the crystal's structure and ground state.", "In a wide-gap oxide of Ti, V, Nb, Ta, Mo or W, the gap in r²SCAN is typically 0 to 15% below the measured edge of absorption, by our tests."], "caution": "Some of these results are doubtful; see the notes after them.", "values": {"has_imaginary_modes": true, "most_imaginary_frequency_cm-1": -22, "most_imaginary_at": "q = (0, 1/2, 0)", "highest_frequency_cm-1": 880, "optical_frequencies_at_gamma_cm-1": [42, 46, 75, 82, 90, 91, 98, 105, 126, 137, 147, 149, 150, 165, 172, 179, 187, 205, 222, 236, 265, 299, 300, 315, 318, 343, 346, 347, 372, 382, 396, 397, 401, 469, 490, 505, 573, 590, 620, 641, 654, 654, 741, 815, 879], "frequencies_at_zone_boundary_cm-1": {"q = (1/2, 1/2, 0)": [16, 55, 62, 73, 76, 82, 86, 91, 108, 114, 117, 129, 140, 143, 156, 160, 163, 163, 179, 184, 214, 232, 240, 262, 285, 285, 311, 322, 350, 364, 364, 383, 387, 401, 401, 455, 460, 485, 505, 583, 624, 625, 637, 644, 740, 767, 806, 880], "q = (1, 0, 0) ≡ (0, 1, 0)": [16, 27, 59, 76, 85, 92, 93, 100, 113, 113, 120, 124, 138, 150, 156, 158, 173, 183, 188, 195, 195, 240, 262, 263, 290, 306, 314, 318, 321, 334, 336, 400, 407, 427, 432, 439, 463, 464, 495, 591, 628, 628, 643, 660, 732, 744, 819, 876], "q = (1/2, 1/2, 1/2)": [42, 46, 69, 73, 80, 94, 99, 108, 111, 120, 121, 123, 139, 150, 153, 161, 163, 174, 185, 186, 219, 243, 248, 267, 278, 287, 315, 318, 344, 348, 373, 375, 391, 393, 419, 437, 454, 494, 577, 605, 607, 631, 641, 644, 738, 749, 844, 852], "q = (0, 0, 1/2)": [44, 44, 57, 57, 96, 96, 102, 102, 110, 110, 124, 124, 144, 144, 152, 152, 165, 165, 175, 175, 223, 223, 261, 261, 308, 308, 334, 334, 342, 342, 367, 367, 378, 378, 405, 405, 482, 482, 580, 580, 628, 628, 652, 652, 747, 747, 851, 851], "q = (1, 0, 1/2) ≡ (0, 1, 1/2)": [70, 70, 78, 78, 87, 87, 102, 102, 118, 118, 129, 129, 136, 136, 156, 156, 168, 168, 201, 201, 239, 239, 267, 267, 291, 291, 307, 307, 324, 324, 373, 373, 411, 411, 433, 433, 462, 462, 592, 592, 619, 619, 647, 647, 742, 742, 847, 847]}, "dispersion_cm-1": {"(ζ, 0, 0)": {"ζ = 0": [0, 0, 0, 43, 46, 75, 82, 90, 98, 100, 105, 131, 137, 147, 149, 163, 165, 172, 179, 187, 212, 236, 240, 265, 299, 311, 318, 343, 346, 347, 362, 372, 396, 397, 401, 419, 469, 490, 507, 590, 617, 620, 641, 654, 741, 773, 815, 879], "ζ = 1/12*": [-2, 11, 23, 45, 50, 75, 78, 91, 99, 102, 106, 131, 135, 146, 150, 163, 166, 171, 179, 187, 212, 237, 240, 263, 298, 312, 316, 337, 345, 353, 365, 371, 395, 397, 401, 420, 470, 489, 507, 589, 617, 621, 641, 653, 741, 773, 815, 879], "ζ = 1/2*": [12, 55, 67, 73, 80, 84, 95, 96, 106, 117, 118, 127, 130, 145, 154, 157, 158, 167, 180, 185, 221, 235, 243, 247, 288, 291, 318, 324, 335, 367, 370, 379, 396, 397, 405, 435, 477, 479, 504, 595, 612, 625, 634, 646, 744, 762, 808, 880], "ζ = 1": [16, 27, 59, 76, 85, 92, 93, 100, 113, 113, 120, 124, 138, 150, 156, 158, 173, 183, 188, 195, 195, 240, 262, 263, 290, 306, 314, 318, 321, 334, 336, 400, 407, 427, 432, 439, 463, 464, 495, 591, 628, 628, 643, 660, 732, 744, 819, 876]}, "(0, ζ, 0)": {"ζ = 0": [0, 0, 0, 42, 46, 75, 82, 90, 91, 99, 105, 126, 137, 147, 150, 150, 172, 179, 182, 188, 205, 222, 263, 265, 299, 300, 315, 341, 346, 347, 351, 382, 396, 397, 401, 437, 469, 490, 505, 573, 620, 641, 654, 654, 728, 741, 815, 879], "ζ = 5/12*": [-23, 30, 39, 62, 75, 76, 94, 95, 99, 109, 111, 121, 130, 140, 153, 155, 169, 175, 188, 196, 202, 228, 262, 263, 295, 309, 314, 330, 334, 341, 345, 390, 396, 401, 417, 444, 461, 486, 502, 579, 623, 633, 648, 659, 735, 737, 820, 878], "ζ = 1/2": [-22, 38, 44, 66, 76, 87, 96, 99, 103, 110, 110, 121, 123, 142, 155, 157, 170, 172, 192, 197, 201, 231, 262, 265, 293, 309, 315, 327, 329, 338, 346, 392, 398, 403, 422, 447, 459, 483, 501, 582, 624, 634, 648, 658, 730, 743, 817, 878], "ζ = 1": [16, 27, 59, 76, 85, 92, 93, 100, 113, 113, 120, 124, 138, 150, 156, 158, 173, 183, 188, 195, 195, 240, 262, 263, 290, 306, 314, 318, 321, 334, 336, 400, 407, 427, 432, 439, 463, 464, 495, 591, 628, 628, 643, 660, 732, 744, 819, 876]}, "(0, 0, ζ)": {"ζ = 0": [0, 0, 0, 46, 71, 82, 85, 90, 98, 105, 107, 126, 137, 147, 149, 157, 165, 172, 179, 187, 218, 236, 265, 282, 299, 308, 318, 343, 346, 347, 355, 372, 389, 396, 397, 401, 469, 490, 569, 590, 620, 639, 641, 654, 741, 751, 815, 879], "ζ = 1/8*": [-8, 18, 34, 50, 74, 83, 85, 93, 99, 106, 110, 126, 135, 147, 149, 158, 165, 171, 176, 188, 218, 235, 264, 278, 303, 308, 317, 342, 346, 347, 358, 371, 385, 395, 399, 402, 470, 489, 570, 589, 621, 637, 644, 654, 741, 751, 818, 878], "ζ = 1/4*": [9, 35, 56, 62, 73, 89, 90, 99, 102, 109, 119, 128, 130, 147, 148, 160, 165, 169, 169, 187, 218, 232, 262, 271, 308, 313, 313, 341, 344, 346, 364, 368, 378, 390, 403, 404, 473, 488, 572, 586, 623, 634, 647, 654, 743, 750, 825, 872], "ζ = 1/2": [44, 44, 57, 57, 96, 96, 102, 102, 110, 110, 124, 124, 144, 144, 152, 152, 165, 165, 175, 175, 223, 223, 261, 261, 308, 308, 334, 334, 342, 342, 367, 367, 378, 378, 405, 405, 482, 482, 580, 580, 628, 628, 652, 652, 747, 747, 851, 851]}}, "density_of_states": {"bin_width_cm-1": 50, "percent_of_modes": [2, 13, 14, 12, 5, 6, 9, 7, 6, 4, 1, 3, 8, 1, 3, 1, 2, 2], "percent_imaginary": 0.1}, "mean_frequency_cm-1": null, "zero_point_energy_meV_per_atom": null, "vibrational_entropy_J_per_K_mol_atoms": null, "isochoric_heat_capacity_J_per_K_mol_atoms": null}, "structure": {"cell": {"a": 7.091, "b": 9.601, "c": 7.678, "beta": 113.99}, "sites": [["Sr", "4e", 0, 0.3234, 0.25], ["In", "4e", 0, 0.6885, 0.25], ["Ta", "4a", 0, 0, 0], ["O", "4e", 0, 0.0516, 0.25], ["O", "8f", 0.0956, 0.196, 0.5801], ["O", "8f", 0.2068, 0.4515, 0.9198]], "relaxed_in": "r²SCAN", "starting_structure": "a guess, made by putting other elements into a known structure and scaling its cell"}, "ground_state": {"method": "r²SCAN", "program": "our DFT code", "energy_above_hull_meV_per_atom": 105, "magnetic_order": "none"}, "notes_on_the_results": {"notes": ["The force constants are from frozen waves at 6 distinct wavevectors, on a superlattice that is at least 11 Å across. One more wave was calculated, where the interpolation was imaginary.", "There are imaginary modes at 1 of the 7 wavevectors that were calculated. The lowest calculated mode is 22i cm⁻¹ at q = (0, 1/2, 0). It has 34% of its kinetic energy on Ta, 32% on Sr, 17% on O and 17% on In, and moves the atoms mostly along c. Sr moves furthest. So the crystal would probably distort at 0 K, unless zero-point motion prevents it. Heat can make such a structure stable, which harmonic phonons can't show.", "The optical frequencies at Γ are without the shift of the longitudinal modes, which takes none above the highest.", "The sums over the modes don't count as values, since they need every mode to be real. With every imaginary mode taken as a real one of the same size, the sums over the zone give a mean frequency of 321 cm⁻¹, a zero-point energy of 59.8 meV per atom, and at 298 K an entropy of 24.1 and a heat capacity of 19.8 J/(K·mol of atoms). The lowest gap in the spectrum runs from 660 to 728 cm⁻¹.", "The dispersion's lines are in the reciprocal axes of the conventional cell, and run from Γ up to the wave that doubles the primitive cell. A point with * is interpolated, which is least sure for the lowest branches, and can make a real mode imaginary. At ζ = 0 the longitudinal modes have their shift for that direction. A mode with * that lies below the lowest calculated one may be the interpolation's own error. Here the interpolation may well make the lowest modes too soft."]}, "run_times": {"this_property": ["Our DFT code, r²SCAN single point, 2 runs (16 atoms): 23 s (96 k-points) and 44 s (80 k-points) on 4 vCPUs (AMD EPYC).", "Our DFT code, r²SCAN single point, 135 runs: from 7 s (16 atoms, 96 k-points) to 42 s (64 atoms, 20 k-points) on 16 vCPUs (AMD EPYC), summing to 47 min.", "Our DFT code, r²SCAN DFPT permittivity and Born charges with their ground state (16 atoms, 45 k-points, further k-points of its own for the field's response): 17 s on 16 vCPUs (AMD EPYC).", "phonopy, phonon spectrum and thermal properties from given force constants (16 atoms): 5 s on 4 vCPUs (AMD EPYC).", "phonopy, phonon density of states from given force constants (16 atoms): 3 s on 4 vCPUs (AMD EPYC).", "phonopy, phonon dispersion from given force constants (16 atoms): 2 s on 4 vCPUs (AMD EPYC).", "Together these used 13 vCPU-hours."]}}